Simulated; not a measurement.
{"property": "nucleation of a metal on a surface: a small cluster, flat against heaped", "metal": "Ir", "atoms": 4, "substrate": "bare RuAl(110)", "series": ["Ir clusters on bare RuAl(110), by the number of atoms", "Clusters of 4 atoms on bare RuAl(110), by the metal", "Clusters of 4 Ir atoms, by the substrate"], "slab": "The slab was cut from the bulk crystal, with 4 atomic layers. The lowest 2 are held at the bulk's places. Its cell has 64 atoms. In r²SCAN+rVV10 this slab is slightly lower with weak magnetic moments, which may be an artefact of the functional.", "method": "Plane-wave PAW DFT, with a dipole correction, a 3×3 k-mesh and 0.15 eV of Gaussian smearing, from which the energies are extrapolated to none. PBEsol (cutoff 420 eV) chose the structures. r²SCAN+rVV10 (570 eV) and RPBE (420 eV) relaxed those again wherever they give a value, with no wider search. All are on r²SCAN+rVV10's lattice. In the DFT code each final energy had a search for lower electronic states with collinear spins, which doesn't try every magnetic order. There is no spin–orbit, zero-point or thermal term, and no vibrations were calculated. The free atom is in each method's lowest state, which needn't be the real atom's.", "search": "The learned potentials PET-MAD-S v1.6.0 and PET-OMat-S v1.0.0 (with D3) and a third one relaxed 486 random, grown and altered starts, and any that split or came within 4.3 Å of its periodic image was dropped. PBEsol at 420 eV on a 2×2 k-mesh shifted off Γ began to relax 19 of their low structures, and went on with 4, of which 2 had the full settings. A potential also chose some of the relaxations' steps, but every structure here ends on DFT's own forces (at most 0.06 eV/Å, or 0.08 in the other relaxed methods).", "definitions": "A cluster is heaped if an atom sits on top of others, or stands over 1.2 Å above one and clearly further from the slab, so an upright one counts. Any other is called flat, and can be tilted, puckered or even three-dimensional. Either may be a saddle. One under which a bond of the slab has parted counts apart, as reacted. Reactions, alloying and defects weren't searched for. But for their difference, the energies are of the lower of flat and heaped, and a positive binding is a gain.", "known_errors": "This method missed our own marks against measurements. In r²SCAN+rVV10, dimers' binding on metals had a median error of 47% (0.09 eV; always guessing the measured median gives 34%), too strong in 6 of 14, with the right sign in 10 of 11 changes over 0.1 eV. Lone atoms' binding, nearly all on metals, had a median error of 26% (0.53 eV; always guessing the measured median gives 15%), too strong in 21 of 26, with the right sign in 48 of 62 changes over 0.1 eV. Whether the flat cluster of six is the lower gave the observed wetting in 50 of 59 pairs, and wrongly said 'wets' in 9 and 'does not wet' in 0, while guessing that metals alone are wetted gets 50. No nitride, silica or passivated face was among these. A search of twice the effort from another seed, on 25 random pairs of this sort, ended over 0.1 eV lower for 8 of 129 structures and as much higher for 1 (by at most 1.2 eV, or 11% of that one's binding against free atoms). It found 6 forms that the first hadn't, and missed 3. With a denser mesh (and a metal one layer thicker) or a wider sheet, the binding per atom of 12 clusters of four against free atoms moved by at most 0.09 eV (2%). Heaped less flat moved by at most 0.11 eV (10% of its mean size), but for one case whose new search missed the lowest heap, by 2.0 eV.", "doubts": ["Some of these results are doubtful; see the notes after them."], "energies_eV": {"heaped less flat, for the whole cluster (positive if flat is lower)": {"PBEsol": 1.36, "r²SCAN+rVV10": 1.4, "RPBE": 1.14}, "binding per atom, against lone adatoms": {"PBEsol": 0.52, "r²SCAN+rVV10": 0.55, "RPBE": 0.47}, "binding of the last atom, against a lone adatom": {"PBEsol": 0.7, "r²SCAN+rVV10": 0.78, "RPBE": 0.63}, "energy per atom over the bulk metal": {"PBEsol": 0.97, "r²SCAN+rVV10": 0.96, "RPBE": 0.74}, "binding per atom, against free atoms": {"PBEsol": 7.41, "r²SCAN+rVV10": 6.61, "RPBE": 5.78}, "binding against two clusters, of 2 and 2 atoms": {"PBEsol": 0.54, "r²SCAN+rVV10": 0.53, "RPBE": 0.3}}, "agreement_on_the_sign": {"heaped less flat, for the whole cluster (positive if flat is lower)": "all 3 methods agree", "binding per atom, against lone adatoms": "all 3 methods agree"}, "structures_in_PBEsol": {"surface_cell_ang": [[11.91, 0.0], [-5.95, 8.42]], "flat": {"shape": "planar", "raised_atoms": 0, "distances_between_neighbours_ang": [2.42, 2.42, 2.55, 2.56], "each_atom's_nearest_in_the_slab_ang": ["Al 2.43, Ru 2.51, Ru 2.59", "Al 2.43, Ru 2.51, Ru 2.59", "Al 2.43, Ru 2.51, Ru 2.59", "Al 2.43, Ru 2.51, Ru 2.59"], "heights_over_the_clean_slab's_highest_atom_but_H_ang": [1.86, 1.86, 1.86, 1.86], "largest_move_of_a_slab_atom_but_H_ang": 0.23, "bader_charge_e": -1.94, "atoms'_Hirshfeld_moments_muB": [0.0, 0.0, 0.0, 0.0], "moment_of_the_cell_muB": 0.0, "work_function_eV": 5.1, "binding_within_the_cluster_lifted_off_and_frozen_eV": 15.15, "binding_of_that_frozen_cluster_to_the_slab_eV": 14.48, "distance_to_its_periodic_image_ang": 6.9, "atoms_from_its_middle_ang": ["Ir 1.28 -1.21 0.00", "Ir 1.28 1.21 0.00", "Ir -1.28 1.21 0.00", "Ir -1.28 -1.21 0.00"], "nearest_slab_atoms_ang": ["Al -1.51 0.00 -2.09", "Al 1.51 0.00 -2.09", "Ru 0.00 2.22 -1.91", "Ru 0.00 -2.22 -1.91", "Ru 2.94 -2.12 -1.76", "Ru -2.94 2.12 -1.76", "Ru -2.94 -2.12 -1.76", "Ru 2.94 2.12 -1.76"]}, "heaped": {"shape": "three-dimensional", "raised_atoms": 1, "distances_between_neighbours_ang": [2.39, 2.43, 2.52, 2.62], "each_atom's_nearest_in_the_slab_ang": ["Al 3.32", "Ru 2.42, Ru 2.47, Al 2.53", "Ru 2.35, Al 2.43, Ru 2.49", "Al 2.43, Ru 2.46, Ru 2.51"], "heights_over_the_clean_slab's_highest_atom_but_H_ang": [3.16, 1.72, 1.77, 1.79], "largest_move_of_a_slab_atom_but_H_ang": 0.29, "bader_charge_e": -2.07, "atoms'_Hirshfeld_moments_muB": [0.0, 0.0, 0.0, 0.0], "moment_of_the_cell_muB": 0.0, "work_function_eV": 4.79, "binding_within_the_cluster_lifted_off_and_frozen_eV": 13.33, "binding_of_that_frozen_cluster_to_the_slab_eV": 14.94, "distance_to_its_periodic_image_ang": 6.4, "atoms_from_its_middle_ang": ["Ir 0.01 0.31 1.05", "Ir -0.92 -1.41 -0.39", "Ir -0.76 2.10 -0.34", "Ir 1.67 -1.01 -0.32"], "nearest_slab_atoms_ang": ["Ru 0.53 2.74 -2.20", "Ru -2.59 -1.61 -2.13", "Al -1.03 0.46 -2.10", "Al 2.00 0.67 -2.05", "Ru 0.52 -1.71 -2.38", "Ru -2.47 2.66 -2.05", "Ru 3.43 -1.53 -2.03", "Al -1.03 -3.71 -1.95", "Al 2.06 -3.71 -1.97", "Al -1.01 4.83 -2.00"]}}, "lone_adatom": {"binding_against_the_free_atom_eV": {"PBEsol": 6.89, "r²SCAN+rVV10": 6.06, "RPBE": 5.31}, "in_PBEsol": {"each_atom's_nearest_in_the_slab_ang": ["Ru 2.37, Ru 2.37, Al 2.54, Al 2.54"], "heights_over_the_clean_slab's_highest_atom_but_H_ang": [1.52], "largest_move_of_a_slab_atom_but_H_ang": 0.3, "bader_charge_e": -1.08, "atoms'_Hirshfeld_moments_muB": [0.0], "moment_of_the_cell_muB": 0.0, "work_function_eV": 4.74}}, "free_atom's_unpaired_electrons": {"PBEsol": 3.0, "r²SCAN+rVV10": 3.0, "RPBE": 3.0}, "bulk_metal_cohesive_energy_eV": {"PBEsol": 8.38, "r²SCAN+rVV10": 7.58, "RPBE": 6.53}, "clean_slab_in_PBEsol": {"work_function_eV": 4.78}, "other_runs": "Those of the lone adatom, the clean slab and the other references are in this pair's record of two atoms, and each smaller cluster's in its own.", "notes_on_the_results": {"doubts": ["With 4 Ir a learned potential gave a lower structure that came too near its periodic image, such as an endless chain, so a larger cell may hold a lower and longer shape.", "The program questioned the state or energy of the lone adatom in r²SCAN+rVV10 (lower_energy_magnetic_state), the flat cluster of 3 in r²SCAN+rVV10 (unconfirmed_state) and the clean slab in r²SCAN+rVV10 (lower_energy_magnetic_state).", "The clean slab is magnetic in r²SCAN+rVV10, which may be an artefact, and the energies there include whatever of that magnetism the metal quenches."]}, "run_times": ["relaxations with a learned potential, and not DFT, 5 runs (68 atoms): 1 to 22 s each on one shared H100.", "search for a cluster's structures on the learned potential PET-MAD-S v1.6.0 (68 atoms): 277 s on 8 vCPUs (Intel Xeon).", "search for a cluster's structures on the learned potential PET-OMat-S v1.0.0 (68 atoms): 211 s on 8 vCPUs (Intel Xeon).", "PBEsol points of a first look at a cluster, in the DFT code, 13 runs (68 atoms): 75 to 331 s each on 8 vCPUs (AMD EPYC, Intel Xeon).", "PBEsol points of a first look at a cluster (first steps chosen on PET-MAD-S v1.6.0, corrected to them), in the DFT code, 4 runs (68 atoms): 88 to 181 s each on 8 vCPUs (AMD EPYC, Intel Xeon).", "PBEsol points of a first look at a cluster (first steps chosen on PET-OMat-S v1.0.0, corrected to them), in the DFT code, 2 runs (68 atoms): 71 to 122 s each on 8 vCPUs (AMD EPYC).", "PBEsol points that relax a cluster (first steps chosen on PET-MAD-S v1.6.0, corrected to them), in the DFT code, 2 runs (68 atoms): 75 to 143 s each on 8 vCPUs (Intel Xeon).", "PBEsol points that relax a cluster, with the search for lower states (first steps chosen on PET-OMat-S v1.0.0, corrected to them), in the DFT code (68 atoms): 152 s on 16 vCPUs (AMD EPYC).", "PBEsol points that relax a cluster, with the search for lower states (first steps chosen on PET-MAD-S v1.6.0, corrected to them), in the DFT code (68 atoms): 664 s on 16 vCPUs (Intel Xeon Platinum 8259CL).", "r²SCAN+rVV10 points that relax a cluster, with the search for lower states (first steps chosen on PET-OMat-S v1.0.0, corrected to them), in the DFT code (68 atoms): 1,244 s on 16 vCPUs (Intel Xeon).", "RPBE points that relax a cluster, with the search for lower states (first steps chosen on PET-OMat-S v1.0.0, corrected to them), in the DFT code (68 atoms): 937 s on 16 vCPUs (Intel Xeon).", "PBEsol single points of a cluster lifted off its slab, with the search for lower states, in the DFT code, 2 runs (4 atoms): 51 to 172 s each on 8 vCPUs (AMD EPYC 9755, Intel Xeon).", "r²SCAN+rVV10 points that relax a cluster, with the search for lower states (first steps chosen on PET-MAD-S v1.6.0, corrected to them), in the DFT code (68 atoms): 1,200 s on 16 vCPUs (AMD EPYC).", "RPBE points that relax a cluster, with the search for lower states (first steps chosen on PET-MAD-S v1.6.0, corrected to them), in the DFT code (68 atoms): 245 s on 16 vCPUs (AMD EPYC)."]}